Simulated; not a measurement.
{"series": "The 180° wall on (21-30), an IDB* with a kink every 2½ cells, whose step moves those kinks, in ZnO alloyed with Mg, in arrangement 2", "what_changes": "the share of its Zn that is replaced", "about": "These values are gathered from the members' own records, and the series may have further members that aren't given here. A pair of members is compared in the methods that have both. The methods disagree on it if two put it in opposite orders, each by more than any stated margin, and it's otherwise too close to tell if one is within that margin. Signs are counted likewise. A percentage is null where the mean size is within the margin. Agreement between methods doesn't show that they're right.", "quantities": [{"quantity": "the wall's energy, in mJ/m²", "methods_and_checks": ["Plane-wave PAW DFT at 0 K in the DFT code. The structures are r²SCAN+rVV10's, and the other methods are single points on those, scaled to their own lattices. No directly measured wall energy was found to check these against."], "members": [{"member": "8.3%", "r²SCAN+rVV10": 205.0, "r²SCAN": 186.0, "PBEsol": 181.0, "LDA": 209.0, "HSE06": 162.0}, {"member": "16.7%", "r²SCAN+rVV10": 200.0, "r²SCAN": 182.0, "PBEsol": 178.0, "LDA": 205.0, "HSE06": 160.0}, {"member": "25.0%", "r²SCAN+rVV10": 197.0, "r²SCAN": 180.0, "PBEsol": 175.0, "LDA": 200.0, "HSE06": 158.0}, {"member": "33.3%", "r²SCAN+rVV10": 191.0, "r²SCAN": 175.0, "PBEsol": 171.0, "LDA": 195.0, "HSE06": 155.0}, {"member": "41.7%", "r²SCAN+rVV10": 186.0, "r²SCAN": 171.0, "PBEsol": 166.0, "LDA": 189.0, "HSE06": 152.0}, {"member": "50.0%", "r²SCAN+rVV10": 183.0, "r²SCAN": 169.0, "PBEsol": 164.0, "LDA": 186.0, "HSE06": 151.0}], "agreement": {"margin": 10.0, "all methods": {"on_each_member's_sign": {"agree": 6, "disagree": 0}, "on_each_pair's_order": {"agree": 1, "disagree": 0, "too_close_to_tell": 14}}, "r²SCAN against r²SCAN+rVV10": {"on_each_member's_sign": {"agree": 6, "disagree": 0}, "on_each_pair's_order": {"agree": 6, "disagree": 0, "too_close_to_tell": 9}, "mean_difference": -16.5, "mean_absolute_difference_as_percent_of_the_mean_size": 8.5, "mean_absolute_difference_in_changes_between_members_as_percent_of_their_mean_size": 22.2}, "PBEsol against r²SCAN+rVV10": {"on_each_member's_sign": {"agree": 6, "disagree": 0}, "on_each_pair's_order": {"agree": 5, "disagree": 0, "too_close_to_tell": 10}, "mean_difference": -21.2, "mean_absolute_difference_as_percent_of_the_mean_size": 10.9, "mean_absolute_difference_in_changes_between_members_as_percent_of_their_mean_size": 20.9}, "LDA against r²SCAN+rVV10": {"on_each_member's_sign": {"agree": 6, "disagree": 0}, "on_each_pair's_order": {"agree": 7, "disagree": 0, "too_close_to_tell": 8}, "mean_difference": 3.67, "mean_absolute_difference_as_percent_of_the_mean_size": 1.9, "mean_absolute_difference_in_changes_between_members_as_percent_of_their_mean_size": 8.9}, "HSE06 against r²SCAN+rVV10": {"on_each_member's_sign": {"agree": 6, "disagree": 0}, "on_each_pair's_order": {"agree": 1, "disagree": 0, "too_close_to_tell": 14}, "mean_difference": -37.3, "mean_absolute_difference_as_percent_of_the_mean_size": 19.3, "mean_absolute_difference_in_changes_between_members_as_percent_of_their_mean_size": 48.1}}}]}